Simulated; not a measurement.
{"formula": "Ga7Se10", "space_group": "R32", "property": "band gap", "method": {"name": "HSE06, without phonons or spin–orbit coupling, but for the values that name the coupling", "program": "dft", "known_error": "In our tests on 150 semiconductors to which it gave 1 to 4 eV, HSE06 missed the measured gap by 0.3 eV on average, and was up to about 1 eV too narrow in ionic ones."}, "notes": ["HSE06's band edges were sought on its k-mesh, at points where the ground state's bands lie at or near their edges, and where its own levels pointed to a narrower gap. So a place that symmetry doesn't fix is usually taken from those bands, and is only rough.", "Coordinates of k are in the reciprocal axes of the conventional cell."], "values": {"band_gap_eV": 2.56, "gap_type": "indirect", "valence_top_at": "near k = (0.25, 0.25, 0)", "conduction_bottom_at": "Γ", "least_direct_gap_eV": 2.59, "least_direct_gap_at": "Γ", "band_gap_with_spin_orbit_eV": 2.54}, "structure": {"cell": {"a": 13.298, "c": 16.694}, "sites": [["Ga", "6c", 0, 0, 0.0733], ["Ga", "18f", 0.0047, 0.4179, 0.7494], ["Ga", "18f", 0.0794, 0.1938, 0.2713], ["Se", "6c", 0, 0, 0.3306], ["Se", "9d", 0.5861, 0, 0], ["Se", "9e", 0.1749, 0, 0.5], ["Se", "18f", 0.0311, 0.465, 0.393], ["Se", "18f", 0.0557, 0.8648, 0.1311]], "relaxed_in": "r²SCAN+rVV10", "starting_structure": "a guess, made by putting other elements into another crystal's structure, and relaxing or resizing it with learned potentials"}, "ground_state": {"method": "r²SCAN+rVV10", "program": "dft", "energy_above_hull_meV_per_atom": 3, "band_gap_eV": 2.01, "magnetic_order": "none"}, "notes_on_the_results": {"notes": ["At their nearest, the two edges' k-points lie 0.24 Å⁻¹ apart.", "The gap with spin–orbit coupling is HSE06's, less the 0.02 eV that the coupling takes from the gap in r²SCAN on this structure."]}, "run_times": {"this_property": ["HSE06 single point with band energies (34 atoms, 2×2×2 k-mesh, bands at 3 k-points): 1.8 min on 32 vCPUs (AMD EPYC).", "r²SCAN single point (34 atoms, 3×3×3 k-mesh): 56 s on 4 vCPUs (AMD EPYC).", "r²SCAN single point (34 atoms, 54 k-points): 32 s on 16 vCPUs (AMD EPYC).", "r²SCAN single point with band energies, 2 runs (34 atoms, 3×3×3 k-mesh): 30 s (bands at 11 k-points) and 41 s (bands at 25 k-points) on 16 vCPUs (AMD EPYC).", "r²SCAN+SOC single point with band energies (34 atoms, 3×3×3 k-mesh, with a search for the band edges over many further k-points): 5.4 min on 16 vCPUs (AMD EPYC).", "Together these used 2.9 vCPU-hours.", "Of these, the runs added for a study of the band edges with spin–orbit coupling (methods run: r²SCAN, r²SCAN+SOC) used 2.0 vCPU-hours.", "A calculation may also rest on runs that weren't added for it."]}}